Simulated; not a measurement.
{"series": "The size of Li on a site of Ga in crystals with a gap, at the charge -1", "what_changes": "the host", "about": "These values are gathered from the members' own records, and the series may have further members that aren't given here. A pair of members is compared in the methods that have both. The methods disagree on it if two put it in opposite orders, each by more than any stated margin, and it's otherwise too close to tell if one is within that margin. Signs are counted likewise. A percentage is null where the mean size is within the margin. Agreement between methods doesn't show that they're right.", "quantities": [{"quantity": "the relaxation volume with the Fermi level tied to the valence band's edge, in Å³", "methods_and_checks": ["Plane-wave PAW DFT, from supercells' stresses, with each method on its own lattice. Against measurements, and as a share of their mean size, HSE06 missed the volumes of 12 dopants in Si, Ge, GaAs and diamond by 20% on average, the pressure shifts of 16 levels in Si, Ge, GaAs and InP by 19%, and the traceless dipoles of 6 defects in Si and diamond by 26%, with every clear sign right. Most of those levels' shifts are largely the band's own. No other host was checked, and so no oxide or nitride."], "members": [{"member": "wurtzite GaN", "HSE06": 2.6, "DD-r²SCAN": 2.5, "r²SCAN": 1.7}, {"member": "zinc-blende GaP", "HSE06": 1.2, "DD-r²SCAN": 1.3, "r²SCAN": 0.5}, {"member": "β-Ga2O3", "HSE06": 1.6, "DD-r²SCAN": 1.5, "r²SCAN": 1.1, "HSEsol": 1.3}], "agreement": {"margin": 0.7, "all methods": {"on_each_member's_sign": {"agree": 2, "disagree": 0, "too_close_to_tell": 1}, "on_each_pair's_order": {"agree": 1, "disagree": 0, "too_close_to_tell": 2}}, "DD-r²SCAN against HSE06": {"on_each_member's_sign": {"agree": 3, "disagree": 0}, "on_each_pair's_order": {"agree": 2, "disagree": 0, "too_close_to_tell": 1}, "mean_difference": -0.0333, "mean_absolute_difference_as_percent_of_the_mean_size": 5.6, "mean_absolute_difference_in_changes_between_members_as_percent_of_their_mean_size": 14.3}, "r²SCAN against HSE06": {"on_each_member's_sign": {"agree": 2, "disagree": 0, "too_close_to_tell": 1}, "on_each_pair's_order": {"agree": 1, "disagree": 0, "too_close_to_tell": 2}, "mean_difference": -0.7, "mean_absolute_difference_as_percent_of_the_mean_size": 38.9, "mean_absolute_difference_in_changes_between_members_as_percent_of_their_mean_size": 28.6}}}]}